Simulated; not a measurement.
{"series": "O replaced by 2 Cl, on a rearranged form of bare monoclinic HfO₂(001)", "what_changes": "the coverage", "about": "These values are gathered from the members' own records, and the series may have further members that aren't given here. A pair of members is compared in the methods that have both. The methods disagree on it if two put it in opposite orders, each by more than any stated margin, and it's otherwise too close to tell if one is within that margin. Signs are counted likewise. A percentage is null where the mean size is within the margin. Agreement between methods doesn't show that they're right.", "quantities": [{"quantity": "the mean energy of O(surface) + 2 HCl(g) → 2 Cl(surface) + H₂O(g), in eV", "methods_and_checks": ["r²SCAN+rVV10, on the lowest structures that a search on learned potentials and DFT's relaxations found. A mean or a change counts from the starting surface. RPBE, rev-vdW-DF2 and HSE06 are single points on the r²SCAN+rVV10 structures and lattice, and of those only rev-vdW-DF2 has dispersion. The cell keeps the untreated lattice, so a modified layer can be strained. Energies have no zero-point, thermal or spin–orbit terms, and none is a barrier. These values haven't been checked against measurements. The starting surface is a rearranged form, which a search with nothing added found below the surface as it was first made."], "members": [{"member": "0.9 per nm², or 1/4 for each (1×1) cell of the unreconstructed face", "note": "The added atoms lie on the surface, and break none of its back bonds.", "r²SCAN+rVV10": -3.01, "RPBE": -2.08, "rev-vdW-DF2": -2.7, "HSE06": -2.59}, {"member": "2.8 per nm², or 3/4 for each (1×1) cell of the unreconstructed face", "note": "Back bonds broken in the cell, besides those of the atoms that were exchanged: 4. Added atoms that lie beneath a neighbour: 0. Atoms other than H, N, O, S and halogens that lie over 1.2 Å from the starting places that they best match: 1 Hf (up to 1.8 Å). New bonds among the surface's own atoms: 3 Hf–O. These changes count from the rearranged start. Of the back bonds of the surface as it was first made it breaks fewer (2), so some may only undo that rearrangement.", "r²SCAN+rVV10": -2.0, "RPBE": -1.08, "rev-vdW-DF2": -1.73, "HSE06": -1.64}, {"member": "5.7 per nm², or 3/2 for each (1×1) cell of the unreconstructed face", "note": "Back bonds broken in the cell, besides those of the atoms that were exchanged: 7. Added atoms that lie beneath a neighbour: 1. Atoms other than H, N, O, S and halogens that lie over 1.2 Å from the starting places that they best match: 3 Hf (up to 3.9 Å; 2 lifted by over 1.5 Å, and at most 2.4). New bonds among the surface's own atoms: 4 Hf–O.", "r²SCAN+rVV10": -1.39, "RPBE": -0.72, "rev-vdW-DF2": -1.21, "HSE06": -1.15}], "agreement": {"margin": 0.03, "all methods": {"on_each_member's_sign": {"agree": 3, "disagree": 0}, "on_each_pair's_order": {"agree": 3, "disagree": 0}}, "RPBE against r²SCAN+rVV10": {"on_each_member's_sign": {"agree": 3, "disagree": 0}, "on_each_pair's_order": {"agree": 3, "disagree": 0}, "mean_difference": 0.84, "mean_absolute_difference_as_percent_of_the_mean_size": 39.4, "mean_absolute_difference_in_changes_between_members_as_percent_of_their_mean_size": 16.0}, "rev-vdW-DF2 against r²SCAN+rVV10": {"on_each_member's_sign": {"agree": 3, "disagree": 0}, "on_each_pair's_order": {"agree": 3, "disagree": 0}, "mean_difference": 0.253, "mean_absolute_difference_as_percent_of_the_mean_size": 11.9, "mean_absolute_difference_in_changes_between_members_as_percent_of_their_mean_size": 8.0}, "HSE06 against r²SCAN+rVV10": {"on_each_member's_sign": {"agree": 3, "disagree": 0}, "on_each_pair's_order": {"agree": 3, "disagree": 0}, "mean_difference": 0.34, "mean_absolute_difference_as_percent_of_the_mean_size": 15.9, "mean_absolute_difference_in_changes_between_members_as_percent_of_their_mean_size": 11.1}}}, {"quantity": "the rise of the vacuum level over the slab's inside, in eV", "methods_and_checks": [{"for": ["0.9 per nm², or 1/4 for each (1×1) cell of the unreconstructed face"], "about": "r²SCAN+rVV10, on the lowest structures that a search on learned potentials and DFT's relaxations found. A mean or a change counts from the starting surface. RPBE, rev-vdW-DF2 and HSE06 are single points on the r²SCAN+rVV10 structures and lattice, and of those only rev-vdW-DF2 has dispersion. The cell keeps the untreated lattice, so a modified layer can be strained. Energies have no zero-point, thermal or spin–orbit terms, and none is a barrier. These values haven't been checked against measurements. The starting surface is a rearranged form, which a search with nothing added found below the surface as it was first made."}, {"for": ["2.8 per nm², or 3/4 for each (1×1) cell of the unreconstructed face", "5.7 per nm², or 3/2 for each (1×1) cell of the unreconstructed face"], "about": "r²SCAN+rVV10, on the lowest structures that a search on learned potentials and DFT's relaxations found. A mean or a change counts from the starting surface. RPBE, rev-vdW-DF2 and HSE06 are single points on the r²SCAN+rVV10 structures and lattice, and of those only rev-vdW-DF2 has dispersion. The cell keeps the untreated lattice, so a modified layer can be strained. Energies have no zero-point, thermal or spin–orbit terms, and none is a barrier. These values haven't been checked against measurements. The starting surface is a rearranged form, which a search with nothing added found below the surface as it was first made. A rebuilt layer's shift of levels depends on the structure that its search ended in, which all the methods share. In 76 such layers a second search moved it by a mean 22% (0.24 eV) in r²SCAN+rVV10, and by up to 2 eV, with a change of sign. It moved 78 plain overlayers' shifts by a mean 4%, and seven of those by 0.05 to 0.5 eV."}], "members": [{"member": "0.9 per nm², or 1/4 for each (1×1) cell of the unreconstructed face", "r²SCAN+rVV10": 0.33, "RPBE": 0.34, "rev-vdW-DF2": 0.3, "HSE06": 0.34}, {"member": "2.8 per nm², or 3/4 for each (1×1) cell of the unreconstructed face", "r²SCAN+rVV10": 0.1, "RPBE": 0.17, "rev-vdW-DF2": 0.08, "HSE06": 0.07}, {"member": "5.7 per nm², or 3/2 for each (1×1) cell of the unreconstructed face", "r²SCAN+rVV10": 0.42, "RPBE": 0.5, "rev-vdW-DF2": 0.36, "HSE06": 0.4}], "agreement": {"margin": 0.03, "all methods": {"on_each_member's_sign": {"agree": 3, "disagree": 0}, "on_each_pair's_order": {"agree": 3, "disagree": 0}}, "RPBE against r²SCAN+rVV10": {"on_each_member's_sign": {"agree": 3, "disagree": 0}, "on_each_pair's_order": {"agree": 3, "disagree": 0}, "mean_difference": 0.0533, "mean_absolute_difference_as_percent_of_the_mean_size": 18.8, "mean_absolute_difference_in_changes_between_members_as_percent_of_their_mean_size": 21.9}, "rev-vdW-DF2 against r²SCAN+rVV10": {"on_each_member's_sign": {"agree": 3, "disagree": 0}, "on_each_pair's_order": {"agree": 3, "disagree": 0}, "mean_difference": -0.0367, "mean_absolute_difference_as_percent_of_the_mean_size": 12.9, "mean_absolute_difference_in_changes_between_members_as_percent_of_their_mean_size": 12.5}, "HSE06 against r²SCAN+rVV10": {"on_each_member's_sign": {"agree": 3, "disagree": 0}, "on_each_pair's_order": {"agree": 3, "disagree": 0}, "mean_difference": -0.0133, "mean_absolute_difference_as_percent_of_the_mean_size": 7.1, "mean_absolute_difference_in_changes_between_members_as_percent_of_their_mean_size": 12.5}}}, {"quantity": "the energy to take off HfCl₄(g), in eV", "methods_and_checks": ["r²SCAN+rVV10. Each value is one local removal from the lowest structure that a search found, with ligands from within 5 Å. What stays behind was only relaxed, so a value is an upper bound, and can jump by several eV between members with the atom that was within reach and how well its hole heals. All the methods share those structures, so their agreement doesn't make such a jump a trend in etching. None has been checked against a measurement. RPBE, rev-vdW-DF2 and HSE06 are single points on the r²SCAN+rVV10 structures and lattice, and of those only rev-vdW-DF2 has dispersion. The cell keeps the untreated lattice, so a modified layer can be strained. Energies have no zero-point, thermal or spin–orbit terms, and none is a barrier."], "members": [{"member": "2.8 per nm², or 3/4 for each (1×1) cell of the unreconstructed face", "note": "Bonds cut: 3 Hf–O and 5 Hf–Cl. It had 2 of its 4 ligands, and took 2 from other atoms.", "r²SCAN+rVV10": 5.0, "RPBE": 1.96, "rev-vdW-DF2": 4.27, "HSE06": 3.62}, {"member": "5.7 per nm², or 3/2 for each (1×1) cell of the unreconstructed face", "note": "Bonds cut: 1 Hf–O and 2 Hf–Cl. It had 4 of its 4 ligands already.", "r²SCAN+rVV10": 2.98, "RPBE": 0.67, "rev-vdW-DF2": 2.55, "HSE06": 1.84}], "agreement": {"margin": 0.03, "all methods": {"on_each_member's_sign": {"agree": 2, "disagree": 0}, "on_each_pair's_order": {"agree": 1, "disagree": 0}}, "RPBE against r²SCAN+rVV10": {"on_each_member's_sign": {"agree": 2, "disagree": 0}, "on_each_pair's_order": {"agree": 1, "disagree": 0}, "mean_difference": -2.67, "mean_absolute_difference_as_percent_of_the_mean_size": 67.0, "mean_absolute_difference_in_changes_between_members_as_percent_of_their_mean_size": 36.1}, "rev-vdW-DF2 against r²SCAN+rVV10": {"on_each_member's_sign": {"agree": 2, "disagree": 0}, "on_each_pair's_order": {"agree": 1, "disagree": 0}, "mean_difference": -0.58, "mean_absolute_difference_as_percent_of_the_mean_size": 14.5, "mean_absolute_difference_in_changes_between_members_as_percent_of_their_mean_size": 14.9}, "HSE06 against r²SCAN+rVV10": {"on_each_member's_sign": {"agree": 2, "disagree": 0}, "on_each_pair's_order": {"agree": 1, "disagree": 0}, "mean_difference": -1.26, "mean_absolute_difference_as_percent_of_the_mean_size": 31.6, "mean_absolute_difference_in_changes_between_members_as_percent_of_their_mean_size": 11.9}}}]}